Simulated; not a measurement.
{"formula": "FrH2PO2", "space_group": "Pnma", "property": "orbital make-up of the electronic states", "method": {"name": "r²SCAN, with Löwdin's projections of the states", "program": "our DFT code", "known_error": "In our tests on 61 crystals, our DFT code and VASP agreed within 0.05 eV on a centre and 1 point on a share nine times in ten, but another choice of orbitals often changes a share by 10 to 60% of itself, and typically moves a centre by 0.1 eV, or by 0.3 for an early metal's d and 0.7 for a metal's p."}, "notes": ["Our DFT code projects the states on free atoms' orbitals, made orthogonal by Löwdin's method, and our own script averages over energy, so counts and shares are approximate.", "A shell's centre is the mean energy of the middle 80% of its filled states, over all its element's atoms, and its marks are the means around their 10% and 90% points. Its count includes its share of the bonds, so a formally empty shell has one too.", "What a shell has below the lowest energy that is counted, as in the 2s bands of N, O and F, is left out, so its count can be short.", "Energies are from the valence-band top, and states are counted down to −12 eV. A shell may have gaps between its marks, so its centre is a mean and needn't be a level. Weight in a distant band can pull a mark far out, and the centre too.", "The shares of the highest filled and the lowest empty state are means over any states that are degenerate with them. Those within 0.3 eV can differ, since a flatter band nearby can outweigh that state.", "The values leave out spin–orbit coupling.", "The remaining notes are on the crystal's structure and ground state.", "Nearly all the compounds of Fr from which the hull is built are copies of like elements' compounds, so a missing competing phase is likelier than usual.", "The gap in r²SCAN is typically 20 to 30% too narrow, by our tests."], "caution": "Some of these results are doubtful; see the notes after them.", "values": {"filled_shells": {"H 1s": {"electrons_per_atom": 1.1, "centre_eV": -3.68, "lower_mark_eV": -8.3, "upper_mark_eV": -0.1}, "P 3p": {"electrons_per_atom": 1.9, "centre_eV": -4.64, "lower_mark_eV": -7.8, "upper_mark_eV": -3.1}, "O 2p": {"electrons_per_atom": 5.1, "centre_eV": -1.62, "lower_mark_eV": -4.6, "upper_mark_eV": -0.3}}, "shares_within_0.3_eV_of_the_valence_band_top_percent": {"O 2p": 63, "H 1s": 31, "the rest": 5}, "shares_within_0.3_eV_of_the_conduction_band_bottom_percent": {"P 3p": 20, "O 2p": 6, "H 1s": 5, "the rest": 69}, "shares_of_the_highest_filled_state_percent": {"O 2p": 64, "H 1s": 30, "P 3p": 1, "the rest": 6}, "shares_of_the_lowest_empty_state_percent": {"P 3p": 21, "O 2p": 5, "H 1s": 2, "the rest": 72}}, "structure": {"cell": {"a": 8.588, "b": 6.826, "c": 8.019}, "sites": [["Fr", "4c", 0.1322, 0.25, 0.1387], ["H", "4c", 0.2413, 0.25, 0.5514], ["H", "4c", 0.4851, 0.25, 0.9423], ["P", "4c", 0.1152, 0.25, 0.6677], ["O", "8d", 0.1179, 0.06, 0.7625]], "relaxed_in": "r²SCAN", "starting_structure": "a guess, made by putting other elements into another crystal's structure, with its cell estimated from like compounds, by learned potentials and a fit to DFT's volumes"}, "ground_state": {"method": "r²SCAN", "program": "our DFT code", "energy_above_hull_meV_per_atom": 19, "magnetic_order": "none"}, "notes_on_the_results": {"notes": ["The rest of the states lies in shells that aren't named, such as most elements' outer s, or in no orbital, as between the atoms. At the conduction-band bottom it is so large that the named shells are a poor description. Most metals' empty p shells aren't projected on, so their neighbours' counts and shares take in part of that weight."]}, "run_times": {"this_property": ["Our DFT code, r²SCAN single point with density of states (24 atoms, 36 k-points, 392-point k-mesh for the density of states): 64 s on 16 vCPUs (Intel Xeon)."]}}